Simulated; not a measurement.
{"reaction": "WF6 + Si(CH3)(OSiH3)3 → W(CH3)F5 + SiF(OSiH3)3", "site": "Si(CH3)(OSiH3)3 stands for a methyl. The surface is a low-k SiOCH.", "what": "Exchange. It breaks W–F and Si–C, and makes W–C and Si–F.", "about": "In area-selective deposition, unwanted growth often starts at a few sites or flaws of the surface that should stay bare. This is one first reaction at such a site, of a precursor, a fragment of one, an inhibitor, a co-reactant or a by-product. The second reactant is a small molecule that stands for one site of a surface, and its other groups only cap the bonds that would go on into the solid. It's free in the gas, so it lacks the solid's stiffness, crowding and neighbouring sites, and a cap that bends round and binds can set a value or a trend. Each molecule is taken as a monomer, though some dimerise, as many of Al's do. The entropies and rates are those of two free molecules, so they don't give a chance of sticking to a surface. The reaction was listed by rule, so the same pair may react faster in another way, and its molecules may never have been made. A complex may be held by a cap, and needn't be the lowest. Formulas show which atoms were joined at the start, and no multiple bonds.", "method": {"program": "PySCF 2.15.1, in Gaussian basis sets with density fitting. Elements beyond Kr have scalar-relativistic core potentials, and lighter ones no relativity.", "search": "The learned potential OrbMol-v2 searched each molecule's shapes, conformers and spins. It sought the path from random guesses with the bonds half made, and by drawing the free molecules together, and followed each saddle down on both sides. Isomers of one complex are taken to interconvert freely.", "structures": "The lowest few forms of each molecule and the lowest path's saddles were relaxed in ωB97X-D3(BJ), in def2-TZVP with def2-SVP on C and H. So were that path's intermediates, and the reactants' complex and the deepest one where the potential binds them by over 34 kJ/mol, in one whole spin. That functional also gave the harmonic vibrations (by finite differences), the dipoles, the Mayer bond orders and the Hirshfeld charges, whose free atoms are spherical, spin-restricted Hartree–Fock ones.", "energies": "Single points on those structures in def2-TZVPD, with no counterpoise correction. ωB97M-V is the main method, and each molecule has the spin that is lowest in it. Open shells are unrestricted, and so is a singlet saddle, pair's complex or molecule with a partly filled d shell, where ωB97X-D3(BJ) finds that lower. Those states were tested for stability only in that functional, from which the others start. The d⁰ molecules of Cr, Ru and Os were tested too, unless a doubt says otherwise, but are taken as open shells only where all four functionals prefer that by 8 kJ/mol or more, since exact exchange favours it. Other singlet molecules are restricted and untested. r²SCAN has no exact exchange, and usually puts barriers too low. Spin–orbit coupling is left out, but for the levels of free O, OH and halogen atoms, which are from separate first-order PBE0 runs in our DFT code.", "CCSD(T)": "On restricted Hartree–Fock orbitals with a frozen core, in def2-TZVPP, plus MP2's change on going to def2-QZVPP. It isn't extrapolated to a complete basis. Transition metals' outer s and p shells, and the d shells of Ga to Br and In to I, are correlated in these valence bases with no counterpoise correction, which overbinds their saddles and complexes (by up to 26 kJ/mol, or 39%, in a few tests in MP2).", "thermal_terms": "Ideal gases at 1 bar, of rigid rotors with unscaled harmonic vibrations, each in one conformer. The entropy of modes under about 100 cm⁻¹ is damped by Grimme's formula. All the methods share these terms.", "rates": "Transition-state theory from the free reactants over each saddle, with Eckart's tunnelling. That is in series with their meeting, as hard spheres 5 Å across, and with the products' parting, by detailed balance with such a meeting (or for a single product, with its falling apart at kT/h). They're forward rates, in the limit of high pressure, with any complex in a steady state. An error of 10 kJ/mol changes one eightfold at 300 °C. The shared entropies' error can be tenfold too, and isn't in the spread."}, "known_errors": ["Against measurements on small molecules, ωB97M-V missed three of our five marks. Its reaction enthalpies are off by 7 kJ/mol on average (8%) in 27 cases with no transition metal, which passed, and by 20 (24%) in 14 with one, which missed. Its 16 rates of abstraction are off threefold on average, which passed. Its 12 other rates are off twentyfold, and their changes between like cases by 106%, which missed. The worst are its only two of transition metals: Ti(NMe2)4 with NH3 is ten million times too slow, for no known reason, and Fe(CO)4 with H2, which changes spin, 20,000 times too fast. Its 20 activation energies are off by 7 kJ/mol (42%), which missed. In that order CCSD(T), which lacks that Ti case, is off by 6%, 16%, elevenfold, eightfold and 21%. Four more cases have no calculated rate. Nearly all the rates are of silanes and germanes, and none is of Mo, W, Ru, Rh or Ir, nor of an exchange between centres, a silylation, an addition to an oxo or a transfer of O.", "In 47 random cases with a rate, most of them small, a separate search from other random starts gave one over ten times higher in 1 (2%), by 300,000 times, and over ten times lower in 2.", "DFT refines only the potential's lowest saddle for a stage, unless that fails. ", "No site's model was checked against a measurement on a surface. So a small difference between two sites may be chance."], "molecules": {"WF6": {"spin": "singlet", "reacting_bonds": ["W–F 1.84 Å, order 1.09"], "charges_e": ["W +0.99"], "dipole_D": 0.0, "symmetry_number": 24}, "Si(CH3)(OSiH3)3": {"spin": "singlet", "reacting_bonds": ["Si–C 1.84 Å, order 1.22"], "charges_e": ["Si +0.57"], "dipole_D": 0.15, "symmetry_number": 3}, "W(CH3)F5": {"spin": "singlet", "reacting_bonds": ["W–C 2.11 Å, order 1.09"], "charges_e": ["W +0.93"], "dipole_D": 1.99, "symmetry_number": 1}, "SiF(OSiH3)3": {"spin": "singlet", "reacting_bonds": ["Si–F 1.58 Å, order 1.22"], "charges_e": ["Si +0.63"], "dipole_D": 2.32, "symmetry_number": 3}}, "reaction_enthalpy_at_298_K_kJ_mol": {"ωB97M-V": 25.1, "PW6B95-D3(BJ)": 24.2, "PBE0-D3(BJ)": 28.9, "r²SCAN-D4": 33.6, "CCSD(T)": 14.9, "range": "18.7 kJ/mol, 74% of their mean size", "signs": "agree"}, "of_which_zero_point_kJ_mol": -1.3, "reaction_entropy_at_298_K_J_mol_K": 35.4, "ωB97M-V_reaction_free_energy_at_1_bar_kJ_mol": {"100 °C": 12.4, "200 °C": 9.6, "300 °C": 6.9, "400 °C": 4.4}, "paths": [{"whole_spin": "singlet", "tries": 176, "path": "The lowest found. A lower one may exist.", "stages": [{"saddle_between": "the reactants' complex and the products' complex, by descents on the potential, whose saddle is like this one", "imaginary_mode_cm-1": "217i", "enthalpy_over_the_free_reactants_at_298_K_kJ_mol": {"ωB97M-V": 211.0, "PW6B95-D3(BJ)": 202.3, "PBE0-D3(BJ)": 216.4, "r²SCAN-D4": 208.6, "range": "14.1 kJ/mol, 7% of their mean size", "signs": "agree"}, "of_which_zero_point_kJ_mol": 6.6, "entropy_at_298_K_J_mol_K": -203.0, "parting": ["W–F 2.04 Å, order 0.55", "Si–C 2.09 Å, order 0.56"], "forming": ["W–C 2.37 Å, order 0.61", "Si–F 1.88 Å, order 0.52"], "charge_on_the_first_reactants_atoms_e": -0.01, "structure_Å": "W 0.00 0.00 0.00; F 0.34 -0.02 1.82; F -0.76 -1.60 0.57; F 1.58 0.95 0.11; F 0.09 1.17 -1.67; F 1.02 -1.16 -1.02; F -1.20 1.33 0.43; C -1.80 -0.53 -1.45; H -2.52 0.07 -2.04; H -1.91 -1.59 -1.68; H -2.30 -0.35 -0.48; Si -0.76 0.25 -3.08; O 0.71 -0.18 -3.61; Si 2.35 -0.03 -3.57; H 2.93 -1.39 -3.44; H 2.77 0.58 -4.86; H 2.79 0.83 -2.45; O -1.65 -0.80 -4.01; Si -1.14 -1.80 -5.22; H -0.27 -2.87 -4.67; H -0.40 -1.05 -6.27; H -2.35 -2.41 -5.81; O -1.37 1.69 -3.52; Si -2.49 2.03 -4.68; H -3.81 1.47 -4.29; H -2.09 1.46 -5.99; H -2.59 3.50 -4.78"}]}], "rates": {"°C": [100, 200, 300, 400], "log10_rate_constant_cm3_per_molecule_and_s": {"ωB97M-V": [-46.6, -40.2, -36.0, -33.0], "PW6B95-D3(BJ)": [-45.4, -39.2, -35.2, -32.3], "PBE0-D3(BJ)": [-47.3, -40.8, -36.5, -33.4], "r²SCAN-D4": [-46.2, -39.9, -35.7, -32.8], "range": [1.9, 1.6, 1.3, 1.1]}, "ωB97M-V_log10_chance_per_collision": [-36.9, -30.5, -26.4, -23.4], "ωB97M-V_limited_at_300_°C_by": "a saddle", "ωB97M-V_tunnelling_factor_at_the_highest_saddle": [1.0, 1.0, 1.0, 1.0]}, "run_times": ["search over shapes, conformers and spins, with the learned potential OrbMol-v2, 4 runs (7 to 20 atoms): 21 to 109 s each on 4 vCPUs (AMD EPYC, Intel Xeon).", "ωB97X-D3(BJ) relaxations and vibrations, and single points in four functionals, in PySCF, 2 runs (7 to 10 atoms): 278 to 525 s each on 8 vCPUs (AMD EPYC).", "ωB97X-D3(BJ) relaxations and vibrations, and single points in four functionals, in PySCF, 2 runs (17 to 20 atoms): 697 to 857 s each on 16 vCPUs (AMD EPYC).", "search for a reaction's path, with the learned potential OrbMol-v2, 2 runs (27 atoms): 1,298 to 1,367 s each on 16 vCPUs (AMD EPYC).", "ωB97X-D3(BJ) saddle search and vibrations, and single points in four functionals, in PySCF (27 atoms): 4,674 s on 32 vCPUs (AMD EPYC).", "CCSD(T) in a triple-zeta basis, and MP2 in that and a quadruple-zeta one, in PySCF, 2 runs (7 to 10 atoms): 630 to 1,614 s each on 16 vCPUs (AMD EPYC).", "CCSD(T) in a triple-zeta basis, and MP2 in that and a quadruple-zeta one, in PySCF, 2 runs (17 to 20 atoms): 2,596 to 6,911 s each on 32 vCPUs (AMD EPYC)."]}